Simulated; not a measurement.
{"formula": "Y2CuP2O", "space_group": "C2/m", "property": "magnetic ground state among collinear orders", "method": {"name": "r²SCAN", "program": "dft", "known_error": "On insulators without a U in our tests, it told rightly whether a magnet has a net moment or is an antiferromagnet in 124 of 135, missed measured ordered moments by 0.4 μB on average, and gave an order to 9 of 22 that really have none. Its competing phases and elements may have used one too. Put on one zero, their energies agreed within 0.13 meV per atom in nine of ten, but about one magnetic run in fifty ended in another state."}, "notes": ["r²SCAN puts Cu's and Ag's filled d levels too high, so such a compound's gap is typically 0.6 to 1.1 eV too narrow, and can close."], "caution": "Some of these results are doubtful; see the notes after them.", "values": {"magnetic_order": "none", "kind_of_order_is_decided_in_this_method": true, "net_moment_μB_per_formula_unit": 0.0}, "structure": {"cell": {"a": 14.441, "b": 3.992, "c": 10.129, "beta": 134.25}, "sites": [["Y", "4i", 0.1234, 0, 0.4422], ["Y", "4i", 0.175, 0, 0.1419], ["Cu", "4i", 0.3578, 0, 0.1116], ["P", "4i", 0.1497, 0, 0.7684], ["P", "4i", 0.4725, 0, 0.8656], ["O", "4i", 0.2848, 0, 0.439]], "relaxed_in": "r²SCAN", "starting_structure": "a guess, made by putting other elements into a known structure and scaling its cell"}, "ground_state": {"method": "r²SCAN", "program": "dft", "energy_above_hull_meV_per_atom": 34}, "notes_on_the_results": {"notes": ["The crystal's relaxation moved far from the starting structure.", "No moments survive from a start with parallel spins."]}}